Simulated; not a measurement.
{"interface": "coincidence interface of Ir(111) with N-terminated wurtzite AlN(000-1)", "series": ["Clean interfaces of Ir(111) with liners and caps", "Clean interfaces of conductors with N-terminated wurtzite AlN(000-1)"], "method": "Plane-wave PAW r²SCAN in our DFT code, at 0 K, with a smooth cutoff centred on 570 eV. The cell is a superlattice of 141 atoms and 77 Å², with no vacuum. The wire, Ir, has its own lattice, and its partner is strained to fit. The atoms and the period were relaxed with 3×3 k-points in the plane and 0.25 eV of Gaussian smearing. The works are from single points with 5×5 k-points and 0.2 eV, extrapolated to no smearing, each with a search for lower electronic states, magnetic ones included. The superlattice's k-points are staggered along z on purpose, for which our DFT code can warn of an asymmetric mesh. A parted cell has 13 Å of vacuum and a dipole correction, and was shaken and relaxed, with the atoms at the superlattice's second interface held. No reconstruction of a bare face was searched for. r²SCAN+rVV10, PBEsol and RPBE are single points on those structures, scaled to their own volumes of Ir.", "search": "The learned potentials PET-MAD-XS and PET-MAD proposed forms of a slab, in two independent searches. They made 46 relaxations and 96 short anneals, over translations of one crystal and over the number of Ir atoms at the interface. DFT's low forms then had 16 anneals of 20 ps on another learned potential. The orientation and the partner's termination were chosen, and not searched. The interface was kept sharp, so mixing and reaction weren't tried. r²SCAN relaxed 12 of the forms. The lowest (on the finer mesh, where several were close), or a more symmetric one within 0.03 eV of it, was closed into the superlattice, whose second interface is as cut. That was relaxed again when shaken, and with the potential's likeliest vacancies and extra Ir atoms. Nothing there was over 0.05 eV lower.", "known_errors": "On the same structures of nine interfaces with small repeats and no magnetic metal, two of them with compound wires, VASP's r²SCAN (with rVV10 for one), on other k-points, gave works of separation within 0.05 J/m², and within 1.4%, of our DFT code's. In 12 interfaces with elemental wires that were drawn at random, and in five on SiO2, further anneals of twice the length, from another seed, found no form over 0.05 eV lower. No conductor's thickness was tested. A real liner is often amorphous, off its formula, oxidised or mixed with the wire, and a small cell has no widely spaced misfit dislocations.", "lab_check": "This sort missed its lab check, of works of adhesion. Differences between pairs were off by 1.35 J/m², or 143% of their measured size. Ours was the weakest of the one to three interfaces that we calculated for a pair. Those are at 0 K, and their bare faces can be far more reactive than real ones, while most measurements were made hot.", "doubts": ["Some of these results are doubtful; see the notes after them."], "works": {"about": "The work of adhesion parts the two materials, and leaves a perfect face of Ir, for which any atoms come from or go to its bulk. Where the interface had moved the partner's atoms far, its face was also relaxed as cut, and the lower one counts. The work of separation leaves each face with the atoms that it had at the interface, in the nearest minimum, which needn't be their lowest. The last work parts the wire itself, and leaves its 9 nearest atoms in the cell on the partner, in the nearest minimum.", "work_of_adhesion_J_m2": {"r²SCAN": 3.05, "r²SCAN+rVV10": 3.57, "PBEsol": 3.33, "RPBE": 2.44}, "work_of_separation_J_m2": {"r²SCAN": 4.18, "r²SCAN+rVV10": 4.76, "PBEsol": 4.57, "RPBE": 3.44}, "work_of_parting_within_the_wire_J_m2": {"r²SCAN": 5.05, "r²SCAN+rVV10": 5.78, "PBEsol": 5.41, "RPBE": 4.22}, "with_a_thicker_partner": {"about": "The change in r²SCAN's work of adhesion, on the relaxations' mesh, when the partner's middle is repeated and both cells are relaxed again.", "changes": [{"partner_thickness_A": 20.1, "J_m2": 0.01, "percent": 0.4}]}, "weaker_cut_by_the_works_of_separation_and_of_parting": {"between the materials": ["r²SCAN", "r²SCAN+rVV10", "PBEsol", "RPBE"]}}, "r²SCAN": {"surface_cells_of_wire_and_partner": [4, 3], "angle_between_their_shortest_lattice_vectors_deg": 30.0, "wire_strain_percent": 0, "partner_principal_strains_percent": [1.0, 1.0], "wire_thickness_A": 13.2, "partner_thickness_A": 10.2, "wire_atoms_in_a_full_layer": 12, "wire_atoms_added_at_the_interface": -3, "wires_outer_layers": [{"atoms": 9, "spacing_from_the_partners_first_layer_A": 2.0}], "pairs_across_the_interface": {"Ir-Al": {"shortest_A": 3.0, "within_3.14_A": {"pairs_per_nm2": 23.4, "mean_A": 3.01}}, "Ir-N": {"shortest_A": 2.09, "within_2.54_A": {"pairs_per_nm2": 11.7, "mean_A": 2.09}}}, "layers": {"the wire's first layer": {"Ir": {"atoms": 9, "bader_charge_e": 0.17, "range_of_heights_A": 0.0}}, "the partner's first layer": {"N": {"atoms": 9, "bader_charge_e": -2.11, "range_of_heights_A": 0.0}}, "the wire's middle": {"Ir": {"atoms": 24, "bader_charge_e": 0.0}}, "the partner's middle": {"Al": {"atoms": 18, "bader_charge_e": 2.5}, "N": {"atoms": 18, "bader_charge_e": -2.49}}}, "work_functions_of_the_bare_faces_eV": {"wire": 5.53}, "sum_of_the_sizes_of_the_atoms_moments_muB": {"joined": 0.0, "parted between the materials": 5.9, "parted within the wire": 3.2}, "with_more_or_fewer_of_the_wires_atoms": {"about": "These are on the relaxations' mesh, with atoms taken from or given to bulk Ir. The search's slabs have only about 8 Å of the wire, with a free face, and could slide and rebuild. The defects began in the wire's first two layers, and were relaxed with the period and the second interface held, so the two can differ.", "lowest_formation_energy_found_in_the_superlattice_eV": {"vacancy": 1.85, "extra atom": 0.6}, "lowest_slab_found_by_atoms_added_eV": {"-4": 1.57, "-3": 0.0, "-2": 0.62, "-1": 0.83, "0": 0.8}}}, "structure": {"about": "The superlattice's repeat, relaxed in r²SCAN, in Å. The interface is at z = 11.73, with the wire below it, and x is the wire's [-101].", "cell": [[5.437, 0.0, 0.0], [-2.719, 4.709, 0.0], [0.0, 0.0, 23.453]], "atoms": ["Ir 1.821 1.559 1.930", "Ir 0.442 3.912 1.930", "Ir -2.268 3.930 1.930", "Ir 4.530 1.564 1.944", "Ir 1.811 3.134 4.131", "Ir 3.173 0.764 4.156", "Ir -0.922 3.139 4.156", "Ir 0.463 0.789 4.156", "Ir 1.811 4.704 6.365", "Ir 3.170 2.349 6.365", "Ir 0.451 2.349 6.365", "Ir -0.908 4.703 6.367", "Ir 3.172 3.888 8.588", "Ir 1.784 1.577 8.588", "Ir 0.477 3.935 8.588", "Ir 4.530 1.564 8.620", "Ir -0.646 3.136 10.728", "Ir 0.323 0.552 10.728", "Ir 3.038 1.005 10.728", "N -0.035 3.129 12.725", "N 0.011 0.026 12.725", "N 2.738 1.537 12.725", "Al 1.811 3.134 13.173", "Al -0.908 4.703 13.269", "Al 4.530 1.564 13.295", "N 1.811 3.134 15.110", "N -0.908 4.703 15.165", "N 4.530 1.564 15.184", "Al 0.005 3.140 15.731", "Al 2.719 4.694 15.731", "Al 2.708 1.567 15.731", "N 0.000 3.142 17.631", "N 2.724 4.697 17.631", "N 2.709 1.561 17.631", "Al 4.530 1.564 18.191", "Al 1.811 3.134 18.207", "Al -0.908 4.703 18.229", "N 4.530 1.564 20.079", "N 1.811 3.134 20.088", "N -0.908 4.703 20.174", "Al 0.014 3.104 20.730", "Al 2.684 4.704 20.730", "Al 2.735 1.592 20.730", "Ir -0.908 4.703 23.171", "Ir 0.440 2.362 23.183", "Ir 1.828 4.707 23.183", "Ir 3.165 2.333 23.183"]}, "notes_on_the_results": {"doubts": ["For the cell that is parted in the wire our DFT code warned of lost_moment (in PBEsol and RPBE)."]}, "run_times": ["search for the interface's forms with the learned potentials PET-MAD-XS and PET-MAD, 2 runs (120 atoms): 589 to 790 s each on 16 vCPUs (AMD EPYC, Intel Xeon).", "r²SCAN relaxation of a bulk crystal, in our DFT code, 2 runs (4 atoms): 11 to 14 s each on 8 vCPUs (AMD EPYC).", "r²SCAN relaxation, in our DFT code, 12 runs (116 to 120 atoms): 47 to 171 s each on 16 vCPUs (AMD EPYC).", "anneals by molecular dynamics, and relaxations with a learned potential, and not DFT, 4 runs (117 to 120 atoms): 345 to 391 s each on one shared H100.", "r²SCAN single point, in our DFT code, 9 runs (117 to 144 atoms): 8 to 168 s each on one H200.", "search for the second interface's translation with the learned potential PET-MAD (141 atoms): 36 s on 8 vCPUs (AMD EPYC).", "r²SCAN relaxation, in our DFT code, 13 runs (140 to 144 atoms): 9 to 69 s each on one H200.", "search for vacancies and extra atoms with the learned potential PET-MAD (141 atoms): 123 s on 16 vCPUs (Intel Xeon).", "r²SCAN+rVV10 relaxation of a bulk crystal, in our DFT code (4 atoms): 14 s on 8 vCPUs (AMD EPYC).", "r²SCAN+rVV10 single point, in our DFT code, 4 runs (141 to 144 atoms): 46 to 156 s each on one H200.", "PBEsol relaxation of a bulk crystal, in our DFT code (4 atoms): 13 s on 8 vCPUs (AMD EPYC).", "PBEsol single point, in our DFT code, 4 runs (141 to 144 atoms): 26 to 116 s each on one H200.", "RPBE relaxation of a bulk crystal, in our DFT code (4 atoms): 10 s on 8 vCPUs (AMD EPYC).", "RPBE single point, in our DFT code, 4 runs (141 to 144 atoms): 27 to 108 s each on one H200.", "r²SCAN relaxation, in our DFT code, 4 runs (141 to 216 atoms): 78 to 967 s each on 32 vCPUs (Intel Xeon)."]}